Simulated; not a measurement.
{"formula": "Pd7InBi2", "space_group": "I4/mmm", "property": "plasma frequency and Fermi velocity", "method": {"name": "r²SCAN", "program": "The DFT code and BoltzTraP2 26.3.1", "known_error": "In our tests on 28 metals, its plasma frequencies missed the measured ones by 13% in the median and were mostly too high, most of all in the magnets Fe and FeSn, at 1.7 and 2.6 times the measured."}, "notes": ["BoltzTraP2 interpolated the bands from 684 irreducible k-points. The sums over the Fermi surface are at 300 K, without spin–orbit coupling. The plasma frequency is Drude's, unscreened. All electrons are taken to have one mean free path λ, which isn't calculated. Correlations that make electrons heavier are left out."], "structure": {"cell": {"a": 4.004, "c": 23.425}, "sites": [["Pd", "2a", 0, 0, 0], ["Pd", "4d", 0, 0.5, 0.25], ["Pd", "8g", 0, 0.5, 0.0849], ["In", "2b", 0, 0, 0.5], ["Bi", "4e", 0, 0, 0.1664]], "relaxed_in": "r²SCAN", "starting_structure": "a guess, made by putting other elements into a known structure and scaling its cell"}, "values": {"plasma_frequency_eV": 4.3, "rms_fermi_velocity_1e5_m_per_s": 7.05, "resistivity_times_mean_free_path_1e-16_ohm_m2": 20.4, "lowest_plasma_frequency_eV": 3.85, "highest_plasma_frequency_eV": 5.07, "resistivity_times_mean_free_path_along_best_axis_1e-16_ohm_m2": 15.5, "resistivity_times_mean_free_path_along_worst_axis_1e-16_ohm_m2": 24.1}, "ground_state": {"method": "r²SCAN", "program": "dft", "energy_above_hull_meV_per_atom": 52, "magnetic_order": "none"}, "notes_on_the_results": {"notes": ["The plasma frequency is 3.85 eV in the ab plane and 5.07 along c, with a root mean square of 4.30. On their own k-mesh, these sums have 0.27 states per eV and atom at the Fermi level.", "The resistivity times λ is 24.1 × 10⁻¹⁶ Ω m² in the ab plane and 15.5 along c, with a harmonic mean of 20.4."]}, "run_times": {"this_property": ["r²SCAN single point with band energies (10 atoms, 256 k-points, bands at 51 k-points): 25 s on 4 vCPUs (Intel Xeon).", "r²SCAN single point with band energies, 6 runs (10 atoms, 256 k-points): from 7 s (bands at 106 k-points) to 64 s (bands at 684 k-points) on 16 vCPUs, summing to 2.5 min.", "BoltzTraP2, band interpolation and Boltzmann transport, 4 runs (10 atoms): from 8 s (7 bands, 51 irreducible k-points) to 10 s (8 bands, 684 irreducible k-points) on 4 vCPUs (Intel Xeon), summing to 35 s.", "Together these used 43 vCPU-minutes."]}}